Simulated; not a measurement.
{"property": "local vibrational modes of a defect", "host": "α-Al₂O₃", "formula": "Al2O3", "defect": "C on a site of Al paired with C on a site of O", "symbol": "C_Al–C_O", "charge": "0", "space_group_of_the_host": "R-3c", "series": ["Local modes of C on a site of Al paired with another defect, in α-Al₂O₃", "Local modes of C_Al–C_O in α-Al₂O₃, by charge", "Local modes of C_Al–C_O(0) across hosts"], "method": "Every value is calculated by DFT, and not measured, in the plane-wave PAW program VASP 6.6.1, and is in the meta-GGA r²SCAN unless it's under another method's name. The cell has 80 sites, on the lattice of r²SCAN in our DFT code, with one mean-value k-point, a cutoff of 500 eV and the PAW files Al, C_GW_new and O_GW_new. Each run began with a rough one in PBEsol. The form and spin that it starts from were the lowest at this charge in HSE06, in a search of many sites, shapes and spins in our DFT code, on an earlier build, in which this charge is stable for some Fermi levels. That leaves out states whose carrier spreads into the host's bands. Such a search misses a lower form in about 4% of cases. r²SCAN relaxed that start, and moved each light atom (C#2 and C#1) by ±0.02 Å along three axes. The other force constants began as the perfect supercell's in r²SCAN, with guessed springs for new bonds. Those that a local mode needs were then calculated, by further moves along it, until at least 95% of it lay along calculated moves. That analysis is by our own code. To compare methods, the screened hybrid HSE06 and the GGAs PBEsol and RPBE were each set to relax the defect in that cell, and to move it there along the highest of those modes, up to three (only the highest of a degenerate set), allowing for a small change in their shape. All keep that one lattice. Each method's own would change its values. There is no dispersion term, spin–orbit coupling, temperature or zero-point expansion of the lattice.", "lab_check": "For modes of heavier atoms, r²SCAN passed a check against 45 measured lines in semiconductors, with none in an oxide. It found no mode for one. Its harmonic values of the rest were 2.0% off on average and 9% at worst, and its changes between defects in one host were 8% off, with the right sign in 269 of the 270 that were over 3%. HSE06 was about 2% off, and PBEsol and RPBE 3 to 4% too low. Over both H and heavier atoms, 45 isotope shifts were 4.6% off. Most of the measured lines were read in abstracts, reviews and tables, and no mode in a gap of the host's bands was among them.", "known_error": "In 95 defects in oxides, nitrides and other crystals with wide gaps, a cell of about twice this size changed local modes by 0.5% on average and 2.6% at most, but for one that relaxed otherwise. A 2×2×2 k-mesh changed those of about 120 defects by 0.2% on average and 3% at most. Harder PAW files at 950 eV changed 115 defects' modes by 0.5% on average and 7% at most. Moving every atom changed three defects' by at most 0.2%. A mode near a band's edge can count as local in one cell and not in another, and one can be missed if it's weakly localised, above all in a gap, or if it lies mostly on a displaced neighbour. Under 1,000 cm⁻¹ HSE06's values, which come from its forces, are now and then rough. ", "definitions": "A local mode here lies outside the perfect crystal's phonon bands (over 1% above their top, or in a gap and 2.5% clear of them), and has at least 30% of its kinetic energy on the light atoms and their neighbours. The defect's other atoms may have modes of their own, which are given apart, and only where they were calculated and lie over 2% above the bands. The point group is that of the atoms within about 3 Å of the defect, to 0.05 Å. Modes that it makes degenerate are given as one, at their mean, since the cell's shape and its k-points can split them, and can lower the point group too. Wavenumbers are harmonic unless they're called anharmonic, and are for each element's commonest isotope. Whether a mode shows in infrared absorption or Raman scattering isn't calculated. A light atom's force constants and own wavenumbers are with every other atom held, along its three principal axes, and aren't lines of a spectrum. Its quartiles are those of the wavenumbers among which its kinetic energy along that axis is shared once all atoms move. Inside the host's bands these are rough, since they rest mostly on the perfect crystal's force constants, and are no sharp lines. A small v is a vacancy.", "structure_in_r²SCAN": {"shape": "One C lies 0.37 Å from a 4-fold site of O, with 1 C at 1.35 Å, 3 Al at 2.06 to 2.24 Å and 3 O at 2.37 to 2.61 Å. One C lies 0.83 Å from a 6-fold site of Al, with 1 C at 1.35 Å and 2 O at 1.37 to 1.38 Å. Those two atoms are 1.35 Å apart.", "point_group": "C1", "atoms_Å": {"C#1": "0.000 0.000 0.000", "C#2": "1.345 0.055 0.024", "O#3": "2.015 1.248 0.041", "O#4": "2.099 -1.100 0.089", "Al#5": "-1.103 1.468 0.932", "Al#6": "-0.977 -1.316 -1.362", "Al#7": "-1.126 -1.355 1.383"}, "largest_force_left_eV/Å": 0.009}, "electrons_in_r²SCAN": {"net_spin_μB": 1, "moments_in_the_atoms'_spheres_μB": {"C#1": 0.44}, "least_gap_within_one_spin_at_the_k_point_eV": 1.78, "energies_of_other_net_spins_above_it_unrelaxed_eV": {"3 μB": 3.33}}, "top_of_the_host's_phonon_bands_in_r²SCAN": "877 cm⁻¹, from the force constants of a perfect cell of 190 sites. Those lack the long-range field of the longest longitudinal optical waves, which may lie higher, or in a gap. Without that field a gap among the optical bands can also close, and a mode in it then isn't listed.", "local_modes": [{"r²SCAN_wavenumber_cm⁻¹": 1526, "degeneracy": 1, "lies": "74% above the host's phonon bands", "motion": "It's shared by C#1 and C#2.", "shares_of_its_kinetic_energy": {"C#2": 0.62, "C#1": 0.35}, "moves_for_a_longest_of_1": {"C#1": "-0.75 -0.02 0.01", "C#2": "1.00 0.06 0.03", "O#3": "-0.10 -0.02 0.00", "O#4": "-0.08 0.00 0.00"}, "changes_of_bonds_with_those_moves": {"C#1–C#2": 1.75, "C#2–O#3": -0.6, "C#2–O#4": -0.54, "C#1–Al#5": -0.38, "C#1–Al#6": -0.33, "C#1–Al#7": -0.39, "C#1–O#3": 0.56, "C#1–O#4": 0.58}, "direction_of_C#2's_move": "89° from the c axis", "isotopes_in_r²SCAN": [{"change": "¹³C in place of ¹²C at C#2 and C#1", "wavenumber_cm⁻¹": 1468, "shift_cm⁻¹": -58.5}], "by_method_cm⁻¹": {"r²SCAN": 1526, "HSE06": 1543, "PBEsol": 1510, "RPBE": 1506}, "methods'_range_as_%_of_their_mean": 2.4}, {"r²SCAN_wavenumber_cm⁻¹": 1088, "degeneracy": 1, "lies": "24% above the host's phonon bands", "shares_of_its_kinetic_energy": {"C#2": 0.66, "O#3": 0.17, "O#4": 0.08}, "moves_for_a_longest_of_1": {"C#1": "-0.11 0.07 0.00", "C#2": "0.00 -1.00 0.02", "O#3": "0.22 0.38 -0.01", "O#4": "-0.11 0.28 0.00"}, "changes_of_bonds_with_those_moves": {"C#2–O#3": 1.31, "C#2–O#4": -1.13, "C#1–Al#5": -0.11, "C#1–O#3": 0.45}, "direction_of_C#2's_move": "89° from the c axis", "isotopes_in_r²SCAN": [{"change": "¹³C in place of ¹²C at C#2 and C#1", "wavenumber_cm⁻¹": 1059, "shift_cm⁻¹": -28.2}, {"change": "¹⁸O in place of ¹⁶O at O#3", "wavenumber_cm⁻¹": 1078, "shift_cm⁻¹": -9.1}], "by_method_cm⁻¹": {"r²SCAN": 1088, "HSE06": 1154, "PBEsol": 1088, "RPBE": 1073}, "methods'_range_as_%_of_their_mean": 7.4}, {"r²SCAN_wavenumber_cm⁻¹": 973, "degeneracy": 1, "lies": "11% above the host's phonon bands", "shares_of_its_kinetic_energy": {"C#1": 0.3, "O#4": 0.29, "O#3": 0.24, "C#2": 0.11}, "moves_for_a_longest_of_1": {"C#1": "-0.99 -0.07 0.07", "C#2": "-0.57 0.18 -0.06", "O#3": "0.57 0.51 0.07", "O#4": "0.60 -0.60 0.05", "Al#5": "0.07 -0.07 -0.05", "Al#6": "0.03 0.05 0.04", "Al#7": "0.05 0.04 -0.03"}, "changes_of_bonds_with_those_moves": {"C#1–C#2": 0.43, "C#2–O#3": 0.85, "C#2–O#4": 1.29, "C#1–Al#5": -0.63, "C#1–Al#6": -0.52, "C#1–Al#7": -0.66, "C#1–O#3": 1.63, "C#1–O#4": 1.66}, "direction_of_C#1's_move": "86° from the c axis", "isotopes_in_r²SCAN": [{"change": "¹³C in place of ¹²C at C#2 and C#1", "wavenumber_cm⁻¹": 958, "shift_cm⁻¹": -15.4}], "by_method_cm⁻¹": {"r²SCAN": 973, "HSE06": 1007, "PBEsol": 958, "RPBE": 955}, "methods'_range_as_%_of_their_mean": 5.3}], "light_atoms_in_r²SCAN": [{"atom": "C#2", "neighbours_Å": {"C#1": 1.347, "O#3": 1.368, "O#4": 1.38}, "principal_axes": [{"axis": "-1.00 -0.07 -0.03", "force_constant_eV/Å²": 70.6, "own_wavenumber_cm⁻¹": 1265, "quartiles_cm⁻¹": [730, 1530, 1530]}, {"axis": "-0.07 1.00 -0.01", "force_constant_eV/Å²": 38.6, "own_wavenumber_cm⁻¹": 935, "quartiles_cm⁻¹": [620, 1090, 1090]}, {"axis": "-0.03 0.00 1.00", "force_constant_eV/Å²": 20.2, "own_wavenumber_cm⁻¹": 676, "quartiles_cm⁻¹": [540, 740, 790]}]}, {"atom": "C#1", "neighbours_Å": {"C#2": 1.347, "Al#5": 2.059, "Al#6": 2.131, "Al#7": 2.24, "O#3": 2.37, "O#4": 2.371}, "principal_axes": [{"axis": "-1.00 -0.03 0.04", "force_constant_eV/Å²": 52.6, "own_wavenumber_cm⁻¹": 1091, "quartiles_cm⁻¹": [530, 970, 1530]}, {"axis": "-0.01 0.93 0.37", "force_constant_eV/Å²": 18.3, "own_wavenumber_cm⁻¹": 644, "quartiles_cm⁻¹": [530, 650, 770]}, {"axis": "-0.05 0.36 -0.93", "force_constant_eV/Å²": 10.2, "own_wavenumber_cm⁻¹": 481, "quartiles_cm⁻¹": [360, 430, 520]}]}], "bonds_by_method_Å": {"C#1–C#2": {"r²SCAN": 1.347, "HSE06": 1.347, "PBEsol": 1.352, "RPBE": 1.352}}, "host_crystal": {"primitive_cell_Å": ["-4.7596 0.0000 0.0000", "2.3798 -4.1219 0.0000", "-2.3798 1.3740 4.3321"], "supercell_matrices": {"80 sites": [[-2, -2, 0], [-2, 0, 0], [0, 0, -2]]}}, "run_times": ["r²SCAN relaxation, force constants and local modes, in VASP, in the small cell (80 atoms): 3,071 s on 16 vCPUs (AMD EPYC).", "HSE06 relaxation and displacements, in VASP, in the small cell (80 atoms): 1,976 s on 32 vCPUs (Intel Xeon).", "PBEsol relaxation and displacements, in VASP, in the small cell (80 atoms): 482 s on 16 vCPUs (Intel Xeon).", "RPBE relaxation and displacements, in VASP, in the small cell (80 atoms): 444 s on 16 vCPUs (AMD EPYC).", "r²SCAN single point at another spin, in VASP, in the small cell (80 atoms): 83 s on 16 vCPUs (AMD EPYC)."]}